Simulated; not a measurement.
{"formula": "BaZr3O4F6", "space_group": "Fm-3m", "property": "Bader charges", "method": {"name": "r²SCAN, with Bader's analysis of the density", "program": "our DFT code", "known_error": "In our tests on over 100 crystals, our DFT code's and VASP's mean charges of an element differed by 0.01 e in the median, and by about 0.3 e at most, in perchlorates, where our DFT code's match a calculation with all the electrons."}, "notes": ["A Bader charge is not an oxidation state: in a salt it's usually smaller, and in an alloy it also counts how the atoms share the space.", "Our own script averages the atoms' charges, and gives any maximum of the density on a bond between two like atoms of a non-metal or metalloid to those atoms.", "The remaining notes are on the crystal's structure and ground state.", "The gap in r²SCAN is typically 20 to 30% too narrow, by our tests."], "structure": {"cell": {"a": 11.033}, "sites": [["Ba", "8c", 0.25, 0.25, 0.25], ["Zr", "24e", 0.2791, 0, 0], ["O", "32f", 0.3864, 0.3864, 0.3864], ["F", "48h", 0, 0.1645, 0.1645]], "relaxed_in": "r²SCAN", "starting_structure": "a guess, made by putting other elements into another crystal's structure, and relaxing or resizing it with learned potentials"}, "values": {"mean_charges_e": {"Ba": 1.69, "Zr": 2.77, "O": -1.31, "F": -0.79}, "mean_basin_volumes_Å3": {"Ba": 21.3, "Zr": 9.6, "O": 11.3, "F": 12.0}}, "ground_state": {"method": "r²SCAN", "program": "our DFT code", "energy_above_hull_meV_per_atom": 0, "magnetic_order": "none"}, "run_times": {"this_property": ["Our DFT code, r²SCAN single point with Bader charges (28 atoms, 5×5×5 k-mesh): 18 s on 4 vCPUs (AMD EPYC)."]}}